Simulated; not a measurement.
{"series": "The size of an interstitial In in crystals with a gap, at the charge +3", "what_changes": "the host", "about": "These values are gathered from the members' own records, and the series may have further members that aren't given here. A pair of members is compared in the methods that have both. The methods disagree on it if two put it in opposite orders, each by more than any stated margin, and it's otherwise too close to tell if one is within that margin. Signs are counted likewise. A percentage is null where the mean size is within the margin. Agreement between methods doesn't show that they're right.", "quantities": [{"quantity": "the relaxation volume with the Fermi level tied to the conduction band's edge, in Å³", "methods_and_checks": ["Plane-wave PAW DFT, from supercells' stresses, with each method on its own lattice. Against measurements, and as a share of their mean size, HSE06 missed the volumes of 12 dopants in Si, Ge, GaAs and diamond by 20% on average, the pressure shifts of 16 levels in Si, Ge, GaAs and InP by 19%, and the traceless dipoles of 6 defects in Si and diamond by 26%, with every clear sign right. Most of those levels' shifts are largely the band's own. No other host was checked, and so no oxide or nitride."], "members": [{"member": "crystalline InGaZnO4 with Ga and Zn ordered"}, {"member": "zinc-blende InP", "HSE06": 76.4, "DD-r²SCAN": 75.4, "r²SCAN": 75.4}]}]}